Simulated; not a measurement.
{"material": "Cmcm ScGe(010) on I-4m2 KGa₃(112)", "family": "metals on semiconductors and insulators", "design": {"substrate": "KGa3", "film": "ScGe", "fit": 1}, "method": "One abrupt interface between two stoichiometric slabs in vacuum, at 0 K, with the film strained to the substrate. Indices are on the axes of each space group's standard setting. Each crystal was relaxed beforehand in r²SCAN+rVV10 in VASP. The learned potential PET-MAD ranked its faces and endings, and with D3 chose the arrangement, and but for magnetic metals and some other magnets set the film's thinning and inner displacements and each slab's far face, which DFT holds as they are. r²SCAN+rVV10 in our DFT code (PAW, 480 eV, dipole correction) relaxed up to 6 Å on each side of the interface, and the same atoms of each slab alone, for up to three pairs of endings. The values are those of the pair with the highest work of separation less the cost of its two cuts, which is the potential's less what the bare slabs gain in DFT. Band edges are those of the unstrained bulk crystals in HSE06, plus any spin–orbit shift from r²SCAN in VASP, lined up by the atoms' potentials in each slab's middle, and followed to the interface along any field there.", "check_against_measurements": {"summary": "The barriers were compared with published measurements on 249 pairs, whatever face was measured and with a pair's two barriers related by its measured gap, and were 0.45 eV off for electrons and 0.53 for holes (root mean square), with the largest misses on wide gaps. Their differences between two substrates under one metal beat predicting none, though for electrons only narrowly without the gaps of over 5 eV, but those between two metals on one substrate didn't: they were 0.44 eV off against 0.38, though 70% of those measured at 0.2 eV or more had the right sign. The works were compared with those of 62 pairs, mostly from liquid drops on ceramics or glass and then raised by 28% (the median by which the solid metals' calculated surface energies exceed their liquids' measured surface tensions), and were 0.76 J/m² too high on average, most of all on nitrides, SiC and diamond, and their differences were worse than predicting none (1.04 against 0.54 J/m²). The dipole is unchecked. Where two metals' barriers were calculated to differ by 0.65 eV or more, the measured difference was typically a third of that, so a ranking of metals is the calculation's, and may not hold in real contacts. The 25 electron barriers that were calculated at 0.6 eV or less, with 1.5 eV or more for holes, were 0.5 eV too low on average. About a fifth of the library was added after this comparison: most of its magnets, ordered alloys and semimetals, every crystal of over 24 atoms, and those with Pr, Nd or a noble gas. Eleven electron barriers with those metals, seven of them Cr's, were then 0.77 eV off, or 0.43 without Cr on BN, which was 2.2 eV too low. Three more were stopped unfinished.", "properties": {"electron barrier": {"bar": "missed, with an error in a change of substrate of 0.63 eV, against a bar of 0.40 and 1.31 for predicting no change", "least_change_taken_as_resolved": "0.65 eV"}, "hole barrier": {"bar": "missed, with an error in a change of substrate of 0.80 eV, against a bar of 0.40 and 1.71 for predicting no change", "least_change_taken_as_resolved": "0.8 eV"}}, "failed": {"a barrier's change between two metals on one substrate": "an error of 0.44 eV, against a bar of 0.40 and 0.38 for predicting no change", "work of separation": "an error in a change of 1.04 J/m², against a bar of 0.45 and 0.54 for predicting no change"}}, "known_limit": "Against measurements of liquid metals on crystals with a gap, this method's works of separation did worse than predicting no change. They are those of ideal, clean faces, and can be many times the measured ones, above all on diamond, SiC and nitrides. Our DFT code often warns that a k-mesh, which is shifted off Γ, lacks the crystal's symmetry. For 107 bulk crystals with that warning, the HSE06 gaps were within 0.1 eV of VASP's. Its effect on the slabs is untested.", "warnings": ["Nothing tests how far the two crystals would react in time, or whether this interface could be grown. Other faces, endings or oxygen contents can give very different values."], "caution": "Some of these results are doubtful; see the notes after them.", "substrate": {"formula": "KGa3", "space_group": "I-4m2", "lattice_lengths_A": [6.18, 6.18, 14.661], "face": "(112)", "cells_in_the_ending": 1, "outer_planes_before_relaxing": "Ga, Ga at 0.5 Å, KGa at 0.9 Å, Ga at 1.5 Å (the cut goes through a plane of Ga₂, and leaves it partly filled, with Ga)", "on_the_relaxed_bare_face": "each element's outermost atom lies at a depth of 0.0 Å for Ga and 0.3 Å for K", "hse06_gap_eV": 0.52, "r2scan_rvv10_gap_without_spin_orbit_coupling_eV": 0.38, "spin_orbit_coupling_included": true, "bare_ionisation_energy_eV": 3.64, "bare_electron_affinity_eV": 3.12}, "film": {"formula": "ScGe", "space_group": "Cmcm", "lattice_lengths_A": [4.009, 10.064, 3.758], "face": "(010)", "cells_in_the_ending": 1, "outer_planes_before_relaxing": "Sc, Ge at 0.5 Å, Ge at 2.3 Å, Sc at 2.7 Å", "on_the_relaxed_bare_face": "each element's outermost atom lies at a depth of 0.0 Å for Sc and 0.2 Å for Ge", "note": "The lattice lengths are the unstrained crystal's, and the bare levels the strained film's.", "bare_work_function_eV": 2.93}, "fit": "5 cells of ScGe(010) on 1 of KGa₃(112), with [10-2] along [11-1], in 74.6 Å² and 132 atoms; the film is strained by +2.2% and −3.1% in the plane and +0.5% along its normal", "values": {"electron_barrier_eV": 0.41, "hole_barrier_eV": 0.11, "work_of_separation_J_per_m2": 1.23, "shortest_distance_across_A": 2.55, "interface_dipole_eV": -0.6}, "standard_errors": {}, "definitions": {"electron_barrier_eV": "The substrate's conduction edge less the Fermi level.", "hole_barrier_eV": "The Fermi level less the substrate's valence edge.", "work_of_separation_J_per_m2": "The energy to part the interface into two relaxed slabs, with the film still strained.", "shortest_distance_across_A": "The shortest distance between an atom of the substrate and one of the film.", "interface_dipole_eV": "How far joining raises the film's levels against the substrate's, from where a common vacuum level puts them."}, "search": ["the learned potential PET-MAD, with D3's dispersion, relaxed 32 placings, and has a work of separation of 1.37 J/m² for this one", "KGa₃ ends, before relaxing and in one cell of its face, in Ga, Ga at 0.5 Å, KGa at 0.9 Å, Ga at 1.5 Å (the cut goes through a plane of Ga₂, and leaves it partly filled, with Ga)", "ScGe ends, before relaxing and in one cell of its face, in Sc, Ge at 0.5 Å, Ge at 2.3 Å, Sc at 2.7 Å"], "other_endings": [], "bonding": "shortest distance across 2.55 Å (Ge–Ga, the film's atom first); contacts within 1.17 times their covalent radii and 0.7 Å of both atoms' shortest: Ge–Ga 1.3 per nm² at 2.55 Å, Sc–Ga 12.1 per nm² at 2.71–3.22 Å, Sc–K 1.3 per nm² at 3.41 Å, Ge–K 2.7 per nm² at 3.43–3.76 Å", "structure": {"cell_A": [[8.534, 0.0, 0.0], [0.0, 8.739, 0.0], [0.0, 0.0, 50.4]], "symbols": "Ga Ga K Ga Ga K Ga Ga Ga K Ga Ga Ga Ga K Ga Ga K Ga Ga Ga K Ga Ga Ga Ga K Ga Ga K Ga Ga Ga K Ga Ga Ga Ga K Ga Ga K Ga Ga Ga K Ga Ga Ga Ga K Ga Ga K Ga Ga Ga K Ga Ga Ga Ga K Ga Ga K Ga Ga Ga K Ga Ga Sc Ge Ge Sc Sc Ge Ge Sc Sc Ge Ge Sc Sc Ge Ge Sc Sc Ge Ge Sc Sc Ge Ge Sc Sc Ge Ge Sc Sc Ge Ge Sc Sc Ge Ge Sc Sc Ge Ge Sc Sc Ge Ge Sc Sc Ge Ge Sc Sc Ge Ge Sc Sc Ge Ge Sc Sc Ge Ge Sc", "substrate_atoms": 72, "positions_from_the_learned_potential_A": [[2.96, 5.06, 6.95], [1.63, 7.28, 7.52], [3.1, 1.65, 7.48], [0.59, 4.92, 8.04], [3.98, 7.16, 8.41], [5.92, 4.33, 8.4], [5.93, 8.63, 8.75], [8.1, 7.51, 8.91], [2.68, 5.32, 9.71], [0.11, 2.16, 9.74], [1.94, 7.78, 10.19], [0.24, 5.7, 10.51], [5.17, 1.27, 10.65], [3.61, 3.45, 11.17], [5.41, 6.44, 11.61], [2.81, 0.91, 11.65], [6.07, 2.99, 12.16], [8.12, 0.0, 12.5], [8.12, 4.37, 12.5], [1.61, 3.03, 12.85], [4.87, 0.9, 13.39], [2.3, 6.55, 13.42], [4.15, 3.47, 13.81], [2.48, 1.34, 14.3], [7.46, 5.71, 14.45], [5.79, 7.84, 14.93], [7.64, 2.18, 15.32], [5.07, 5.27, 15.36], [8.33, 7.4, 15.9], [1.82, 4.37, 16.25], [1.82, 0.0, 16.25], [3.85, 7.4, 16.6], [7.1, 5.27, 17.14], [4.53, 2.18, 17.18], [6.39, 7.84, 17.57], [4.72, 5.71, 18.05], [1.16, 1.34, 18.2], [8.02, 3.47, 18.69], [1.35, 6.55, 19.08], [7.31, 0.9, 19.11], [2.03, 3.03, 19.66], [4.06, 0.0, 20.0], [4.06, 4.37, 20.0], [6.09, 3.03, 20.35], [0.81, 0.9, 20.9], [6.77, 6.55, 20.93], [0.09, 3.47, 21.32], [6.96, 1.34, 21.81], [3.4, 5.71, 21.96], [1.73, 7.84, 22.44], [3.58, 2.18, 22.83], [1.02, 5.27, 22.87], [4.27, 7.4, 23.41], [6.33, 4.34, 23.72], [6.33, 0.0, 23.8], [8.35, 7.34, 24.12], [3.08, 5.28, 24.6], [0.44, 2.18, 24.72], [2.26, 7.85, 25.01], [0.69, 5.58, 25.61], [5.7, 1.36, 25.78], [4.07, 3.43, 26.04], [5.92, 6.39, 26.54], [3.22, 1.0, 26.43], [6.61, 2.93, 27.56], [8.47, 8.63, 27.56], [0.02, 4.56, 27.96], [1.99, 2.98, 27.79], [5.32, 0.51, 28.28], [2.77, 6.41, 27.98], [4.39, 3.45, 28.61], [2.95, 0.96, 29.04], [2.71, 8.39, 43.45], [5.27, 0.52, 43.2], [3.56, 1.39, 41.29], [6.12, 2.27, 40.81], [3.56, 1.39, 38.55], [4.41, 7.51, 38.06], [4.41, 3.14, 36.25], [5.27, 0.52, 35.76], [2.71, 8.36, 33.54], [5.29, 0.52, 33.06], [3.54, 1.44, 31.48], [6.04, 2.28, 30.64], [4.41, 3.15, 43.45], [6.97, 4.02, 43.2], [5.26, 4.89, 41.29], [7.83, 5.76, 40.81], [5.27, 4.89, 38.55], [6.12, 2.27, 38.06], [6.12, 6.64, 36.25], [6.98, 4.01, 35.76], [4.42, 3.2, 33.48], [6.96, 4.03, 32.98], [5.13, 4.94, 30.86], [7.8, 5.71, 30.62], [6.12, 6.64, 43.45], [0.15, 7.52, 43.2], [6.97, 8.39, 41.29], [1.0, 0.52, 40.81], [6.97, 8.38, 38.55], [7.83, 5.76, 38.06], [7.83, 1.39, 36.25], [0.15, 7.51, 35.76], [6.11, 6.64, 33.47], [0.12, 7.51, 33.01], [7.02, 8.36, 31.05], [1.02, 0.54, 30.9], [7.83, 1.4, 43.45], [1.85, 2.27, 43.2], [0.14, 3.14, 41.29], [2.71, 4.02, 40.81], [0.15, 3.14, 38.55], [1.0, 0.52, 38.06], [1.0, 4.89, 36.25], [1.85, 2.27, 35.76], [7.8, 1.4, 33.5], [1.8, 2.3, 33.09], [0.06, 3.12, 31.22], [2.56, 3.95, 30.66], [1.0, 4.89, 43.45], [3.56, 5.77, 43.2], [1.85, 6.64, 41.29], [4.41, 7.51, 40.81], [1.85, 6.64, 38.55], [2.71, 4.01, 38.06], [2.71, 8.38, 36.25], [3.56, 5.76, 35.76], [0.99, 4.91, 33.5], [3.57, 5.77, 32.93], [1.82, 6.64, 31.22], [4.4, 7.67, 30.7]], "relaxed_positions_A": [[2.96, 5.06, 6.95], [1.63, 7.28, 7.52], [3.1, 1.65, 7.48], [0.59, 4.92, 8.04], [3.98, 7.16, 8.41], [5.92, 4.33, 8.4], [5.93, 8.63, 8.75], [8.1, 7.51, 8.91], [2.68, 5.32, 9.71], [0.11, 2.16, 9.74], [1.94, 7.78, 10.19], [0.24, 5.7, 10.51], [5.17, 1.27, 10.65], [3.61, 3.45, 11.17], [5.41, 6.44, 11.61], [2.81, 0.91, 11.65], [6.07, 2.99, 12.16], [8.12, 0.0, 12.5], [8.12, 4.37, 12.5], [1.61, 3.03, 12.85], [4.87, 0.9, 13.39], [2.3, 6.55, 13.42], [4.15, 3.47, 13.81], [2.48, 1.34, 14.3], [7.46, 5.71, 14.45], [5.79, 7.84, 14.93], [7.64, 2.18, 15.32], [5.07, 5.27, 15.36], [8.33, 7.4, 15.9], [1.82, 4.37, 16.25], [1.82, 0.0, 16.25], [3.85, 7.4, 16.6], [7.1, 5.27, 17.14], [4.53, 2.18, 17.18], [6.39, 7.84, 17.57], [4.72, 5.71, 18.05], [1.16, 1.34, 18.2], [8.02, 3.47, 18.69], [1.35, 6.55, 19.08], [7.31, 0.9, 19.11], [2.03, 3.03, 19.66], [4.06, 0.0, 20.0], [4.06, 4.37, 20.0], [6.09, 3.03, 20.35], [0.81, 0.9, 20.9], [6.77, 6.55, 20.93], [0.09, 3.47, 21.32], [6.96, 1.34, 21.81], [3.4, 5.71, 21.96], [1.73, 7.84, 22.44], [3.58, 2.18, 22.83], [1.02, 5.27, 22.87], [4.27, 7.4, 23.41], [6.3, 4.36, 23.69], [6.32, -0.01, 23.79], [8.33, 7.32, 24.12], [3.04, 5.28, 24.64], [0.42, 2.2, 24.74], [2.27, 7.89, 25.0], [0.66, 5.59, 25.65], [5.7, 1.36, 25.79], [4.11, 3.45, 26.04], [5.95, 6.36, 26.55], [3.21, 1.06, 26.43], [6.64, 2.9, 27.57], [8.47, 8.62, 27.58], [0.01, 4.55, 27.99], [1.96, 2.99, 27.83], [5.27, 0.4, 28.25], [2.8, 6.41, 27.97], [4.4, 3.39, 28.6], [2.9, 0.95, 29.06], [2.65, 8.41, 43.49], [5.21, 0.55, 43.24], [3.5, 1.42, 41.33], [6.07, 2.29, 40.85], [3.51, 1.42, 38.59], [4.36, 7.53, 38.1], [4.36, 3.16, 36.29], [5.22, 0.54, 35.8], [2.66, 8.38, 33.56], [5.24, 0.53, 33.08], [3.51, 1.46, 31.48], [6.03, 2.27, 30.67], [4.36, 3.17, 43.49], [6.92, 4.04, 43.24], [5.21, 4.91, 41.33], [7.77, 5.79, 40.85], [5.21, 4.91, 38.59], [6.07, 2.29, 38.1], [6.07, 6.66, 36.29], [6.92, 4.04, 35.8], [4.38, 3.2, 33.52], [6.93, 4.04, 33.01], [5.12, 4.95, 30.91], [7.78, 5.73, 30.66], [6.07, 6.66, 43.49], [0.09, 7.54, 43.24], [6.92, 8.41, 41.33], [0.95, 0.54, 40.85], [6.92, 8.41, 38.59], [7.78, 5.79, 38.1], [7.78, 1.42, 36.29], [0.1, 7.53, 35.8], [6.07, 6.66, 33.47], [0.08, 7.53, 33.04], [6.97, 8.38, 31.03], [0.98, 0.56, 30.92], [7.77, 1.42, 43.49], [1.8, 2.3, 43.24], [0.09, 3.16, 41.33], [2.65, 4.04, 40.85], [0.09, 3.16, 38.59], [0.95, 0.54, 38.1], [0.95, 4.91, 36.29], [1.8, 2.29, 35.8], [7.76, 1.42, 33.53], [1.77, 2.31, 33.12], [0.03, 3.15, 31.23], [2.54, 3.97, 30.69], [0.95, 4.92, 43.49], [3.51, 5.79, 43.24], [1.8, 6.66, 41.33], [4.36, 7.54, 40.85], [1.8, 6.66, 38.59], [2.65, 4.04, 38.1], [2.66, 8.41, 36.29], [3.51, 5.78, 35.8], [0.95, 4.92, 33.53], [3.52, 5.77, 32.98], [1.8, 6.66, 31.24], [4.36, 7.67, 30.73]], "largest_force_eV_per_A": 0.015}, "notes_on_the_results": {"warnings": ["Alone, the slab of KGa₃ has states deep in its gap, as a face that isn't fully reconstructed does. Its bare levels, the dipole and the work may therefore be far from a real surface's, and so may the line-up where the crystals hardly bond."]}, "run_times": ["structure search with the learned potential PET-MAD and D3 (132 atoms): 189 s on 16 vCPUs (AMD EPYC).", "r²SCAN+rVV10 potentials and edges of a bulk crystal in our DFT code (12 atoms): 23 s on 16 vCPUs (Intel Xeon).", "HSE06 band edges of a bulk crystal in our DFT code (12 atoms): 25 s on 16 vCPUs (Intel Xeon).", "r²SCAN+rVV10 relaxation of a slab in our DFT code, 3 runs (60 to 132 atoms): 61 to 285 s each on 16 vCPUs (AMD EPYC, Intel Xeon).", "r²SCAN+rVV10 single point of a slab in our DFT code (132 atoms): 112 s on 60 vCPUs (AMD EPYC).", "r²SCAN+rVV10 single point of a slab in our DFT code, 2 runs (60 to 72 atoms): 60 to 120 s each on 16 vCPUs (AMD EPYC)."]}